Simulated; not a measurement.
{"series": "Single impacts of Ar at 50 eV on a rearranged form of amorphous Si₃N₄ with NH₂ and NH, aimed at point 1 of an evenly scattered sequence", "what_changes": "the angle from the normal", "about": "These values are gathered from the members' own records, and the series may have further members that aren't given here. A pair of members is compared in the methods that have both. The methods disagree on it if two put it in opposite orders, each by more than any stated margin, and it's otherwise too close to tell if one is within that margin. Signs are counted likewise. A percentage is null where the mean size is within the margin. Agreement between methods doesn't show that they're right.", "quantities": [{"quantity": "the share of its energy that the projectile takes away, in %", "methods_and_checks": ["Each value is from one trajectory of a neutral atom into a slab at rest, by Born–Oppenheimer dynamics in VASP in the functional that is named. It hasn't been checked against measurements. The periodic cells are small, which can change what leaves and the damage. Such cells were tested against much larger ones with Ar, on a learned potential. Where either cell lost an atom off its top, both lost as many in about 70%. The counts of broken bonds differed by 28% of their mean. Bonds are judged by distance."], "members": [{"member": "0°", "note": "In r²SCAN: The Ar is reflected, and keeps 2.74 eV (5.5% of its energy). Nothing else leaves within 451 fs. No bond is left broken or new.", "r²SCAN": 5.5}, {"member": "30°", "note": "In r²SCAN: The Ar hasn't left by the end, when it's 5.1 Å beneath the host's top, with 0.7 eV of kinetic energy. Once relaxed it lies 4.8 Å beneath the host's top, 2.58 Å from the nearest N. Nothing leaves within 318 fs. Once relaxed, atoms of the slab that have moved by over 1 Å: 3 Si, 11 N and 9 H (the deepest began 5.7 Å beneath the host's top), of which 2 took a like atom's place (2 with no change of bonds, as when a group turns). The furthest move is 3.17 Å. Bonds between its remaining atoms that are broken: 7 Si–N. New ones: 8 Si–N (1.68 to 2.06 Å). Its own record lists a doubt."}, {"member": "55°", "note": "In r²SCAN: The Ar is reflected, and keeps 4.85 eV (9.7% of its energy). Knocked off the top: H₂ and NH. Once relaxed, atoms of the slab that have moved by over 1 Å: 1 N and 5 H (the deepest began 3.1 Å beneath the host's top). The furthest move is 3.97 Å. Bonds between its remaining atoms that are broken: 1 Si–N. New ones: 1 N–N (1.45 Å). Its own record lists a doubt.", "r²SCAN": 9.7, "PBEsol": 9.6, "RPBE": 13.4}, {"member": "75°", "note": "In r²SCAN: The Ar is reflected, and keeps 7.25 eV (14.5% of its energy). Knocked off the top: NH₂ and NH₂. Once relaxed, atoms of the slab that have moved by over 1 Å: 2 H (the deepest began 1.4 Å beneath the host's top), of which 2 took a like atom's place (2 with no change of bonds, as when a group turns). The furthest move is 1.71 Å. Bonds between its remaining atoms that are broken: none. New ones: none. Its own record lists a doubt.", "r²SCAN": 14.5}]}, {"quantity": "the projectile's greatest depth beneath the host's highest atom, in Å", "methods_and_checks": ["Each value is from one trajectory of a neutral atom into a slab at rest, by Born–Oppenheimer dynamics in VASP in the functional that is named. It hasn't been checked against measurements."], "members": [{"member": "0°", "r²SCAN": 4.55}, {"member": "30°", "note": "Its own record lists a doubt.", "r²SCAN": 5.83}, {"member": "55°", "note": "Its own record lists a doubt.", "r²SCAN": 1.11, "PBEsol": 1.18, "RPBE": 1.11}, {"member": "75°", "note": "Its own record lists a doubt.", "r²SCAN": 0.48}]}, {"quantity": "the greatest kinetic energy of any of the slab's atoms, in eV", "methods_and_checks": ["Each value is from one trajectory of a neutral atom into a slab at rest, by Born–Oppenheimer dynamics in VASP in the functional that is named. It hasn't been checked against measurements."], "members": [{"member": "0°", "r²SCAN": 9.17}, {"member": "30°", "note": "Its own record lists a doubt.", "r²SCAN": 14.16}, {"member": "55°", "note": "Its own record lists a doubt.", "r²SCAN": 10.86, "PBEsol": 10.91, "RPBE": 10.55}, {"member": "75°", "note": "Its own record lists a doubt.", "r²SCAN": 17.21}]}, {"quantity": "the potential energy at the step with the greatest force on the projectile, in eV", "methods_and_checks": ["Single points in VASP on structures from one r²SCAN trajectory for each member, counted from the slab at rest and the projectile far away. All the methods share those structures, and what an impact leaves is partly chance, so their agreement doesn't make a jump between members a trend. No such energy has been checked against a measurement."], "members": [{"member": "0°", "r²SCAN": 20.14, "r²SCAN+rVV10": 19.91, "PBEsol": 19.16, "RPBE": 20.92}, {"member": "30°", "note": "Its own record lists a doubt.", "r²SCAN": 19.67, "r²SCAN+rVV10": 19.44, "PBEsol": 18.48, "RPBE": 20.13}, {"member": "55°", "note": "Its own record lists a doubt.", "r²SCAN": 9.62, "r²SCAN+rVV10": 9.49, "PBEsol": 8.97, "RPBE": 9.77}, {"member": "75°", "note": "Its own record lists a doubt.", "r²SCAN": 14.34, "r²SCAN+rVV10": 14.16, "PBEsol": 13.4, "RPBE": 14.68}], "agreement": {"margin": 0.2, "all methods": {"on_each_member's_sign": {"agree": 4, "disagree": 0}, "on_each_pair's_order": {"agree": 6, "disagree": 0}}, "r²SCAN+rVV10 against r²SCAN": {"on_each_member's_sign": {"agree": 4, "disagree": 0}, "on_each_pair's_order": {"agree": 6, "disagree": 0}, "mean_difference": -0.192, "mean_absolute_difference_as_percent_of_the_mean_size": 1.2, "mean_absolute_difference_in_changes_between_members_as_percent_of_their_mean_size": 0.9}, "PBEsol against r²SCAN": {"on_each_member's_sign": {"agree": 4, "disagree": 0}, "on_each_pair's_order": {"agree": 6, "disagree": 0}, "mean_difference": -0.94, "mean_absolute_difference_as_percent_of_the_mean_size": 5.9, "mean_absolute_difference_in_changes_between_members_as_percent_of_their_mean_size": 4.5}, "RPBE against r²SCAN": {"on_each_member's_sign": {"agree": 4, "disagree": 0}, "on_each_pair's_order": {"agree": 6, "disagree": 0}, "mean_difference": 0.432, "mean_absolute_difference_as_percent_of_the_mean_size": 2.7, "mean_absolute_difference_in_changes_between_members_as_percent_of_their_mean_size": 5.4}}}, {"quantity": "the lasting energy of the relaxed slab and of all that left it, in eV", "methods_and_checks": ["Single points in VASP on structures from one r²SCAN trajectory for each member, counted from the slab at rest and the projectile far away. All the methods share those structures, and what an impact leaves is partly chance, so their agreement doesn't make a jump between members a trend. No such energy has been checked against a measurement. The periodic cells are small, which can change what leaves and the damage. Such cells were tested against much larger ones with Ar, on a learned potential. Where either cell lost an atom off its top, both lost as many in about 70%. The counts of broken bonds differed by 28% of their mean. Bonds are judged by distance."], "members": [{"member": "0°", "note": "No bond is left broken or new."}, {"member": "30°", "note": "Its own record lists a doubt.", "r²SCAN": 8.96, "r²SCAN+rVV10": 8.86, "PBEsol": 8.07, "RPBE": 8.3}, {"member": "55°", "note": "Its own record lists a doubt.", "r²SCAN": 12.97, "r²SCAN+rVV10": 13.07, "PBEsol": 12.86, "RPBE": 11.87}, {"member": "75°", "note": "Its own record lists a doubt.", "r²SCAN": 10.18, "r²SCAN+rVV10": 10.38, "PBEsol": 10.42, "RPBE": 9.1}], "agreement": {"margin": 0.3, "all methods": {"on_each_member's_sign": {"agree": 3, "disagree": 0}, "on_each_pair's_order": {"agree": 3, "disagree": 0}}, "r²SCAN+rVV10 against r²SCAN": {"on_each_member's_sign": {"agree": 3, "disagree": 0}, "on_each_pair's_order": {"agree": 3, "disagree": 0}, "mean_difference": 0.0667, "mean_absolute_difference_as_percent_of_the_mean_size": 1.2, "mean_absolute_difference_in_changes_between_members_as_percent_of_their_mean_size": 7.5}, "PBEsol against r²SCAN": {"on_each_member's_sign": {"agree": 3, "disagree": 0}, "on_each_pair's_order": {"agree": 3, "disagree": 0}, "mean_difference": -0.253, "mean_absolute_difference_as_percent_of_the_mean_size": 3.9, "mean_absolute_difference_in_changes_between_members_as_percent_of_their_mean_size": 28.2}, "RPBE against r²SCAN": {"on_each_member's_sign": {"agree": 3, "disagree": 0}, "on_each_pair's_order": {"agree": 3, "disagree": 0}, "mean_difference": -0.947, "mean_absolute_difference_as_percent_of_the_mean_size": 8.8, "mean_absolute_difference_in_changes_between_members_as_percent_of_their_mean_size": 11.0}}}]}